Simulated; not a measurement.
{"formula": "Zr2V3Pt", "space_group": "P6_3/mmc", "property": "Bader charges", "method": {"name": "r²SCAN, with Bader's analysis of the density", "program": "our DFT code", "known_error": "In our tests on over 100 crystals, our DFT code's and VASP's mean charges of an element differed by 0.01 e in the median, and by about 0.3 e at most, in perchlorates, where our DFT code's match a calculation with all the electrons."}, "notes": ["A Bader charge is not an oxidation state: in a salt it's usually smaller, and in an alloy it also counts how the atoms share the space.", "Our own script averages the atoms' charges, and gives any maximum of the density on a bond between two like atoms of a non-metal or metalloid to those atoms.", "Electrons between the atoms, as in an electride, count as an atom's unless the density has a maximum there.", "The values leave out spin–orbit coupling."], "caution": "The crystal's structure or ground state is in some doubt; see the notes after the results.", "structure": {"cell": {"a": 5.134, "c": 8.753}, "sites": [["Zr", "4f", "1/3", "2/3", 0.0596], ["V", "6h", 0.8274, 0.6548, 0.25], ["Pt", "2a", 0, 0, 0]], "relaxed_in": "r²SCAN", "starting_structure": "a guess, made by putting other elements into another crystal's structure, and relaxing or resizing it with learned potentials"}, "values": {"mean_charges_e": {"Zr": 1.3, "V": -0.02, "Pt": -2.56}, "mean_basin_volumes_Å3": {"Zr": 15.1, "V": 14.8, "Pt": 25.5}}, "ground_state": {"method": "r²SCAN", "program": "our DFT code", "energy_above_hull_meV_per_atom": 0, "magnetic_order": "antiferromagnetic"}, "notes_on_the_results": {"notes": ["The remaining notes are on the crystal's structure and ground state.", "DFT often gives a metal weak moments that the real one lacks, so this one's may not be real."]}, "run_times": {"this_property": ["Our DFT code, r²SCAN single point with Bader charges (24 atoms, 300 k-points, spin-polarised): 2.2 min on 16 vCPUs (AMD EPYC)."]}}